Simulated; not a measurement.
{"series": "Reactions of Pt(CH3)2(cod) in the gas: exchange at Pt–CH3", "what_changes": "the other molecule", "about": "These values are gathered from the members' own records, and the series may have further members that aren't given here. A pair of members is compared in the methods that have both. The methods disagree on it if two put it in opposite orders, each by more than any stated margin, and it's otherwise too close to tell if one is within that margin. Signs are counted likewise. A percentage is null where the mean size is within the margin. Agreement between methods doesn't show that they're right.", "quantities": [{"quantity": "the reaction's enthalpy at 298 K, in kJ/mol", "methods_and_checks": ["Single points in def2-TZVPD in PySCF, on ωB97X-D3(BJ) structures (or in a few cases ωB97X-V's) that the learned potential OrbMol-v2 proposed, with harmonic thermal terms. Each is one reaction of free molecules in the gas, which was listed by rule, and the pair may react faster in another way. Against measurements on small molecules, ωB97M-V missed three of our five marks. Its reaction enthalpies are off by 7 kJ/mol on average (8%) in 27 cases with no transition metal, which passed, and by 20 (24%) in 14 with one, which missed. Its 16 rates of abstraction are off threefold on average, which passed. Its 12 other rates are off twentyfold, and their changes between like cases by 106%, which missed. The worst are its only two of transition metals: Ti(NMe2)4 with NH3 is ten million times too slow, for no known reason, and Fe(CO)4 with H2, which changes spin, 20,000 times too fast. Its 20 activation energies are off by 7 kJ/mol (42%), which missed. In that order CCSD(T), which lacks that Ti case, is off by 6%, 16%, elevenfold, eightfold and 21%. Four more cases have no calculated rate. Nearly all the rates are of silanes and germanes, and none is of Mo, W, Ru, Rh or Ir, nor of an exchange between centres, a silylation, an addition to an oxo or a transfer of O."], "members": [{"member": "Pt(CH3)2(cod) + (CH3)2NNH2 → Pt(CH3N(CH3)NH)(CH3)(cod) + CH4 (cod is 1,5-cyclooctadiene, C8H12)", "ωB97M-V": -38.9, "PW6B95-D3(BJ)": -43.3, "PBE0-D3(BJ)": -41.3, "r²SCAN-D4": -49.3}, {"member": "Pt(CH3)2(cod) + (CH3)3CNH2 → Pt((CH3)3CNH)(CH3)(cod) + CH4 (cod is 1,5-cyclooctadiene, C8H12)", "ωB97M-V": -0.3, "PW6B95-D3(BJ)": -6.7, "PBE0-D3(BJ)": -3.3, "r²SCAN-D4": -9.0}, {"member": "Pt(CH3)2(cod) + Al(C2H5)3 → Pt(C2H5)(CH3)(cod) + Al(C2H5)2(CH3) (cod is 1,5-cyclooctadiene, C8H12)", "ωB97M-V": -8.7, "PW6B95-D3(BJ)": -9.1, "PBE0-D3(BJ)": -8.2, "r²SCAN-D4": -9.4}, {"member": "Pt(CH3)2(cod) + Al(CH3)2Cl → Pt(CH3)(cod)Cl + Al(CH3)3 (cod is 1,5-cyclooctadiene, C8H12)", "note": "Its own record has doubts.", "ωB97M-V": 52.0, "PW6B95-D3(BJ)": 49.3, "PBE0-D3(BJ)": 49.7, "r²SCAN-D4": 51.9}, {"member": "Pt(CH3)2(cod) + Al(N(CH3)2)3 → Pt(N(CH3)2)(CH3)(cod) + Al(N(CH3)2)2(CH3) (cod is 1,5-cyclooctadiene, C8H12)", "ωB97M-V": 82.6, "PW6B95-D3(BJ)": 77.3, "PBE0-D3(BJ)": 75.5, "r²SCAN-D4": 73.5}, {"member": "Pt(CH3)2(cod) + AlCl3 → Pt(CH3)(cod)Cl + Al(CH3)Cl2 (cod is 1,5-cyclooctadiene, C8H12)", "note": "Its own record has doubts.", "ωB97M-V": 15.5, "PW6B95-D3(BJ)": 12.8, "PBE0-D3(BJ)": 12.8, "r²SCAN-D4": 16.4}, {"member": "Pt(CH3)2(cod) + AlH(CH3)2 → PtH(CH3)(cod) + Al(CH3)3 (cod is 1,5-cyclooctadiene, C8H12)", "note": "Its own record has doubts.", "ωB97M-V": -40.3, "PW6B95-D3(BJ)": -38.8, "PBE0-D3(BJ)": -39.8, "r²SCAN-D4": -39.9}, {"member": "Pt(CH3)2(cod) + AlH3 → PtH(CH3)(cod) + AlH2(CH3) (cod is 1,5-cyclooctadiene, C8H12)", "note": "Its own record has doubts.", "ωB97M-V": -40.9, "PW6B95-D3(BJ)": -39.9, "PBE0-D3(BJ)": -40.8, "r²SCAN-D4": -41.1}, {"member": "Pt(CH3)2(cod) + AlI3 → Pt(CH3)(cod)I + Al(CH3)I2 (cod is 1,5-cyclooctadiene, C8H12)", "note": "Its own record has doubts.", "ωB97M-V": -25.4, "PW6B95-D3(BJ)": -25.3, "PBE0-D3(BJ)": -24.1, "r²SCAN-D4": -19.7}, {"member": "Pt(CH3)2(cod) + BCl3 → Pt(CH3)(cod)Cl + BCl2CH3 (cod is 1,5-cyclooctadiene, C8H12)", "note": "Its own record has doubts.", "ωB97M-V": -62.2, "PW6B95-D3(BJ)": -63.9, "PBE0-D3(BJ)": -63.3, "r²SCAN-D4": -62.1}, {"member": "Pt(CH3)2(cod) + BH3 → PtH(CH3)(cod) + BH2CH3 (cod is 1,5-cyclooctadiene, C8H12)", "note": "Its own record has doubts.", "ωB97M-V": -52.6, "PW6B95-D3(BJ)": -52.7, "PBE0-D3(BJ)": -54.9, "r²SCAN-D4": -53.7}, {"member": "Pt(CH3)2(cod) + CH3CH(CH3)OH → Pt(CH3CH(CH3)O)(CH3)(cod) + CH4 (cod is 1,5-cyclooctadiene, C8H12)", "ωB97M-V": -27.5, "PW6B95-D3(BJ)": -33.6, "PBE0-D3(BJ)": -27.0, "r²SCAN-D4": -40.1}, {"member": "Pt(CH3)2(cod) + CH3CH2OH → Pt(CH3CH2O)(CH3)(cod) + CH4 (cod is 1,5-cyclooctadiene, C8H12)", "ωB97M-V": -27.5, "PW6B95-D3(BJ)": -33.7, "PBE0-D3(BJ)": -27.7, "r²SCAN-D4": -41.8}, {"member": "Pt(CH3)2(cod) + CH3OH → Pt(CH3O)(CH3)(cod) + CH4 (cod is 1,5-cyclooctadiene, C8H12)", "ωB97M-V": -26.5, "PW6B95-D3(BJ)": -33.1, "PBE0-D3(BJ)": -26.9, "r²SCAN-D4": -41.3}, {"member": "Pt(CH3)2(cod) + CH3SH → Pt(CH3S)(CH3)(cod) + CH4 (cod is 1,5-cyclooctadiene, C8H12)", "ωB97M-V": -101.4, "PW6B95-D3(BJ)": -111.3, "PBE0-D3(BJ)": -109.5, "r²SCAN-D4": -111.8}, {"member": "Pt(CH3)2(cod) + GeH4 → PtH(CH3)(cod) + GeH3CH3 (cod is 1,5-cyclooctadiene, C8H12)", "ωB97M-V": -23.4, "PW6B95-D3(BJ)": -22.3, "PBE0-D3(BJ)": -23.4, "r²SCAN-D4": -20.9}, {"member": "Pt(CH3)2(cod) + H2O2 → Pt(CH3)(OOH)(cod) + CH4 (cod is 1,5-cyclooctadiene, C8H12)", "ωB97M-V": -49.5, "PW6B95-D3(BJ)": -56.4, "PBE0-D3(BJ)": -48.5, "r²SCAN-D4": -68.0}, {"member": "Pt(CH3)2(cod) + HBr → Pt(CH3)(cod)Br + CH4 (cod is 1,5-cyclooctadiene, C8H12)", "ωB97M-V": -141.7, "PW6B95-D3(BJ)": -148.9, "PBE0-D3(BJ)": -144.4, "r²SCAN-D4": -143.7}, {"member": "Pt(CH3)2(cod) + HCOOH → Pt(HCOO)(CH3)(cod) + CH4 (cod is 1,5-cyclooctadiene, C8H12)", "note": "Its own record has doubts.", "ωB97M-V": -67.1, "PW6B95-D3(BJ)": -70.9, "PBE0-D3(BJ)": -62.8, "r²SCAN-D4": -74.9}, {"member": "Pt(CH3)2(cod) + HCl → Pt(CH3)(cod)Cl + CH4 (cod is 1,5-cyclooctadiene, C8H12)", "ωB97M-V": -121.7, "PW6B95-D3(BJ)": -128.4, "PBE0-D3(BJ)": -123.7, "r²SCAN-D4": -126.7}, {"member": "Pt(CH3)2(cod) + HI → Pt(CH3)(cod)I + CH4 (cod is 1,5-cyclooctadiene, C8H12)", "ωB97M-V": -153.3, "PW6B95-D3(BJ)": -162.1, "PBE0-D3(BJ)": -157.9, "r²SCAN-D4": -153.2}, {"member": "Pt(CH3)2(cod) + HN(CH3)2 → Pt(N(CH3)2)(CH3)(cod) + CH4 (cod is 1,5-cyclooctadiene, C8H12)", "ωB97M-V": 0.9, "PW6B95-D3(BJ)": -7.4, "PBE0-D3(BJ)": -3.3, "r²SCAN-D4": -11.3}, {"member": "Pt(CH3)2(cod) + N2H4 → Pt(NH2NH)(CH3)(cod) + CH4 (cod is 1,5-cyclooctadiene, C8H12)", "ωB97M-V": -30.9, "PW6B95-D3(BJ)": -36.3, "PBE0-D3(BJ)": -34.2, "r²SCAN-D4": -43.0}, {"member": "Pt(CH3)2(cod) + PH3 → Pt(CH3)(PH2)(cod) + CH4 (cod is 1,5-cyclooctadiene, C8H12)", "ωB97M-V": -86.4, "PW6B95-D3(BJ)": -92.9, "PBE0-D3(BJ)": -93.2, "r²SCAN-D4": -91.0}, {"member": "Pt(CH3)2(cod) + Si2Cl6 → Pt(SiCl3)(CH3)(cod) + SiCl3CH3 (cod is 1,5-cyclooctadiene, C8H12)", "note": "Its own record has doubts.", "ωB97M-V": -162.6, "PW6B95-D3(BJ)": -154.5, "PBE0-D3(BJ)": -147.5, "r²SCAN-D4": -144.6}, {"member": "Pt(CH3)2(cod) + Si2H6 → Pt(SiH3)(CH3)(cod) + SiH3CH3 (cod is 1,5-cyclooctadiene, C8H12)", "note": "Its own record has doubts.", "ωB97M-V": -98.2, "PW6B95-D3(BJ)": -92.2, "PBE0-D3(BJ)": -86.4, "r²SCAN-D4": -85.7}, {"member": "Pt(CH3)2(cod) + Si2H6 → PtH(CH3)(cod) + CH3SiH2SiH3 (cod is 1,5-cyclooctadiene, C8H12)", "note": "Its own record has doubts.", "ωB97M-V": -35.7, "PW6B95-D3(BJ)": -34.0, "PBE0-D3(BJ)": -35.9, "r²SCAN-D4": -34.0}, {"member": "Pt(CH3)2(cod) + SiCl4 → Pt(CH3)(cod)Cl + SiCl3CH3 (cod is 1,5-cyclooctadiene, C8H12)", "note": "Its own record has doubts.", "ωB97M-V": -52.2, "PW6B95-D3(BJ)": -54.6, "PBE0-D3(BJ)": -55.2, "r²SCAN-D4": -53.5}, {"member": "Pt(CH3)2(cod) + SiH(CH3)3 → PtH(CH3)(cod) + Si(CH3)4 (cod is 1,5-cyclooctadiene, C8H12)", "note": "Its own record has doubts.", "ωB97M-V": -43.4, "PW6B95-D3(BJ)": -39.7, "PBE0-D3(BJ)": -42.2, "r²SCAN-D4": -41.1}, {"member": "Pt(CH3)2(cod) + SiH2Cl2 → Pt(CH3)(cod)Cl + SiH2ClCH3 (cod is 1,5-cyclooctadiene, C8H12)", "note": "Its own record has doubts.", "ωB97M-V": -34.5, "PW6B95-D3(BJ)": -37.3, "PBE0-D3(BJ)": -37.4, "r²SCAN-D4": -36.1}, {"member": "Pt(CH3)2(cod) + SiH2Cl2 → Pt(SiHCl2)(CH3)(cod) + CH4 (cod is 1,5-cyclooctadiene, C8H12)", "ωB97M-V": -130.5, "PW6B95-D3(BJ)": -134.0, "PBE0-D3(BJ)": -130.9, "r²SCAN-D4": -123.5}, {"member": "Pt(CH3)2(cod) + SiH2Cl2 → PtH(CH3)(cod) + SiHCl2CH3 (cod is 1,5-cyclooctadiene, C8H12)", "note": "Its own record has doubts.", "ωB97M-V": -56.4, "PW6B95-D3(BJ)": -53.5, "PBE0-D3(BJ)": -55.9, "r²SCAN-D4": -54.8}, {"member": "Pt(CH3)2(cod) + SiH2I2 → Pt(CH3)(cod)I + SiH2ICH3 (cod is 1,5-cyclooctadiene, C8H12)", "note": "Its own record has doubts.", "ωB97M-V": -84.9, "PW6B95-D3(BJ)": -85.5, "PBE0-D3(BJ)": -83.7, "r²SCAN-D4": -79.6}, {"member": "Pt(CH3)2(cod) + SiH3N(CH3)2 → Pt(N(CH3)2)(CH3)(cod) + SiH3CH3 (cod is 1,5-cyclooctadiene, C8H12)", "ωB97M-V": 52.5, "PW6B95-D3(BJ)": 45.1, "PBE0-D3(BJ)": 44.7, "r²SCAN-D4": 40.2}, {"member": "Pt(CH3)2(cod) + SiH4 → Pt(SiH3)(CH3)(cod) + CH4 (cod is 1,5-cyclooctadiene, C8H12)", "ωB97M-V": -96.6, "PW6B95-D3(BJ)": -100.0, "PBE0-D3(BJ)": -98.5, "r²SCAN-D4": -93.9}, {"member": "Pt(CH3)2(cod) + SiHCl3 → Pt(SiCl3)(CH3)(cod) + CH4 (cod is 1,5-cyclooctadiene, C8H12)", "ωB97M-V": -137.1, "PW6B95-D3(BJ)": -141.2, "PBE0-D3(BJ)": -137.0, "r²SCAN-D4": -128.5}, {"member": "Pt(CH3)2(cod) + TiCl4 → Pt(CH3)(cod)Cl + Ti(CH3)Cl3 (cod is 1,5-cyclooctadiene, C8H12)", "ωB97M-V": 26.0, "PW6B95-D3(BJ)": 31.9, "PBE0-D3(BJ)": 33.0, "r²SCAN-D4": 41.1}, {"member": "Pt(CH3)2(cod) + Zn(C2H5)2 → Pt(C2H5)(CH3)(cod) + Zn(C2H5)(CH3) (cod is 1,5-cyclooctadiene, C8H12)", "note": "Its own record has doubts.", "ωB97M-V": -11.9, "PW6B95-D3(BJ)": -11.5, "PBE0-D3(BJ)": -10.7, "r²SCAN-D4": -11.0}], "agreement": {"margin": 4.0, "all methods": {"on_each_member's_sign": {"agree": 36, "disagree": 0, "too_close_to_tell": 2}, "on_each_pair's_order": {"agree": 632, "disagree": 13, "too_close_to_tell": 58}}, "PW6B95-D3(BJ) against ωB97M-V": {"on_each_member's_sign": {"agree": 36, "disagree": 0, "too_close_to_tell": 2}, "on_each_pair's_order": {"agree": 655, "disagree": 1, "too_close_to_tell": 47}, "mean_difference": -2.58, "mean_absolute_difference_as_percent_of_the_mean_size": 7.1, "mean_absolute_difference_in_changes_between_members_as_percent_of_their_mean_size": 7.8}, "PBE0-D3(BJ) against ωB97M-V": {"on_each_member's_sign": {"agree": 36, "disagree": 0, "too_close_to_tell": 2}, "on_each_pair's_order": {"agree": 662, "disagree": 2, "too_close_to_tell": 39}, "mean_difference": -0.608, "mean_absolute_difference_as_percent_of_the_mean_size": 5.0, "mean_absolute_difference_in_changes_between_members_as_percent_of_their_mean_size": 7.1}, "r²SCAN-D4 against ωB97M-V": {"on_each_member's_sign": {"agree": 36, "disagree": 0, "too_close_to_tell": 2}, "on_each_pair's_order": {"agree": 639, "disagree": 11, "too_close_to_tell": 53}, "mean_difference": -1.96, "mean_absolute_difference_as_percent_of_the_mean_size": 10.7, "mean_absolute_difference_in_changes_between_members_as_percent_of_their_mean_size": 14.7}}}, {"quantity": "the enthalpy of the fastest path's highest saddle over the free reactants at 298 K, in kJ/mol", "methods_and_checks": ["Single points in def2-TZVPD in PySCF, on ωB97X-D3(BJ) structures (or in a few cases ωB97X-V's) that the learned potential OrbMol-v2 proposed, with harmonic thermal terms. Each is one reaction of free molecules in the gas, which was listed by rule, and the pair may react faster in another way. Against measurements on small molecules, ωB97M-V missed three of our five marks. Its reaction enthalpies are off by 7 kJ/mol on average (8%) in 27 cases with no transition metal, which passed, and by 20 (24%) in 14 with one, which missed. Its 16 rates of abstraction are off threefold on average, which passed. Its 12 other rates are off twentyfold, and their changes between like cases by 106%, which missed. The worst are its only two of transition metals: Ti(NMe2)4 with NH3 is ten million times too slow, for no known reason, and Fe(CO)4 with H2, which changes spin, 20,000 times too fast. Its 20 activation energies are off by 7 kJ/mol (42%), which missed. In that order CCSD(T), which lacks that Ti case, is off by 6%, 16%, elevenfold, eightfold and 21%. Four more cases have no calculated rate. Nearly all the rates are of silanes and germanes, and none is of Mo, W, Ru, Rh or Ir, nor of an exchange between centres, a silylation, an addition to an oxo or a transfer of O."], "members": [{"member": "Pt(CH3)2(cod) + (CH3)2NNH2 → Pt(CH3N(CH3)NH)(CH3)(cod) + CH4 (cod is 1,5-cyclooctadiene, C8H12)", "ωB97M-V": 137.3, "PW6B95-D3(BJ)": 139.2, "PBE0-D3(BJ)": 125.1, "r²SCAN-D4": 119.9}, {"member": "Pt(CH3)2(cod) + (CH3)3CNH2 → Pt((CH3)3CNH)(CH3)(cod) + CH4 (cod is 1,5-cyclooctadiene, C8H12)", "ωB97M-V": 161.2, "PW6B95-D3(BJ)": 161.2, "PBE0-D3(BJ)": 149.6, "r²SCAN-D4": 145.9}, {"member": "Pt(CH3)2(cod) + Al(CH3)2Cl → Pt(CH3)(cod)Cl + Al(CH3)3 (cod is 1,5-cyclooctadiene, C8H12)", "note": "Its own record has doubts.", "ωB97M-V": -2.8, "PW6B95-D3(BJ)": -6.1, "PBE0-D3(BJ)": -2.4, "r²SCAN-D4": 1.7}, {"member": "Pt(CH3)2(cod) + AlCl3 → Pt(CH3)(cod)Cl + Al(CH3)Cl2 (cod is 1,5-cyclooctadiene, C8H12)", "note": "Its own record has doubts.", "ωB97M-V": -67.0, "PBE0-D3(BJ)": -68.1, "r²SCAN-D4": -59.5}, {"member": "Pt(CH3)2(cod) + AlH3 → PtH(CH3)(cod) + AlH2(CH3) (cod is 1,5-cyclooctadiene, C8H12)", "note": "Its own record has doubts.", "ωB97M-V": -56.2, "PW6B95-D3(BJ)": -60.8, "PBE0-D3(BJ)": -61.5, "r²SCAN-D4": -57.7}, {"member": "Pt(CH3)2(cod) + AlI3 → Pt(CH3)(cod)I + Al(CH3)I2 (cod is 1,5-cyclooctadiene, C8H12)", "note": "Its own record has doubts.", "ωB97M-V": -73.1, "PW6B95-D3(BJ)": -77.0, "PBE0-D3(BJ)": -73.8, "r²SCAN-D4": -53.7}, {"member": "Pt(CH3)2(cod) + BCl3 → Pt(CH3)(cod)Cl + BCl2CH3 (cod is 1,5-cyclooctadiene, C8H12)", "note": "Its own record has doubts.", "ωB97M-V": 13.6, "PW6B95-D3(BJ)": 14.7, "PBE0-D3(BJ)": 10.6, "r²SCAN-D4": 22.2}, {"member": "Pt(CH3)2(cod) + BH3 → PtH(CH3)(cod) + BH2CH3 (cod is 1,5-cyclooctadiene, C8H12)", "note": "Its own record has doubts.", "ωB97M-V": -13.7, "PW6B95-D3(BJ)": -17.9, "PBE0-D3(BJ)": -22.3, "r²SCAN-D4": -19.6}, {"member": "Pt(CH3)2(cod) + CH3CH(CH3)OH → Pt(CH3CH(CH3)O)(CH3)(cod) + CH4 (cod is 1,5-cyclooctadiene, C8H12)", "ωB97M-V": 119.6, "PW6B95-D3(BJ)": 120.8, "PBE0-D3(BJ)": 112.4, "r²SCAN-D4": 102.2}, {"member": "Pt(CH3)2(cod) + CH3CH2OH → Pt(CH3CH2O)(CH3)(cod) + CH4 (cod is 1,5-cyclooctadiene, C8H12)", "ωB97M-V": 120.3, "PW6B95-D3(BJ)": 120.8, "PBE0-D3(BJ)": 112.7, "r²SCAN-D4": 102.1}, {"member": "Pt(CH3)2(cod) + CH3OH → Pt(CH3O)(CH3)(cod) + CH4 (cod is 1,5-cyclooctadiene, C8H12)", "ωB97M-V": 123.5, "PW6B95-D3(BJ)": 123.9, "PBE0-D3(BJ)": 115.5, "r²SCAN-D4": 103.8}, {"member": "Pt(CH3)2(cod) + CH3SH → Pt(CH3S)(CH3)(cod) + CH4 (cod is 1,5-cyclooctadiene, C8H12)", "ωB97M-V": 106.3, "PW6B95-D3(BJ)": 100.5, "PBE0-D3(BJ)": 85.2, "r²SCAN-D4": 84.9}, {"member": "Pt(CH3)2(cod) + GeH4 → PtH(CH3)(cod) + GeH3CH3 (cod is 1,5-cyclooctadiene, C8H12)", "ωB97M-V": 115.3, "PW6B95-D3(BJ)": 119.8, "PBE0-D3(BJ)": 111.0, "r²SCAN-D4": 115.8}, {"member": "Pt(CH3)2(cod) + H2O2 → Pt(CH3)(OOH)(cod) + CH4 (cod is 1,5-cyclooctadiene, C8H12)", "ωB97M-V": 106.6, "PW6B95-D3(BJ)": 107.9, "PBE0-D3(BJ)": 100.2, "r²SCAN-D4": 84.7}, {"member": "Pt(CH3)2(cod) + HBr → Pt(CH3)(cod)Br + CH4 (cod is 1,5-cyclooctadiene, C8H12)", "ωB97M-V": 29.5, "PW6B95-D3(BJ)": 25.4, "PBE0-D3(BJ)": 14.2, "r²SCAN-D4": 12.4}, {"member": "Pt(CH3)2(cod) + HCOOH → Pt(HCOO)(CH3)(cod) + CH4 (cod is 1,5-cyclooctadiene, C8H12)", "note": "Its own record has doubts.", "ωB97M-V": 72.5, "PW6B95-D3(BJ)": 74.2, "PBE0-D3(BJ)": 67.9, "r²SCAN-D4": 57.1}, {"member": "Pt(CH3)2(cod) + HCl → Pt(CH3)(cod)Cl + CH4 (cod is 1,5-cyclooctadiene, C8H12)", "ωB97M-V": 46.3, "PW6B95-D3(BJ)": 43.2, "PBE0-D3(BJ)": 34.0, "r²SCAN-D4": 29.7}, {"member": "Pt(CH3)2(cod) + HI → Pt(CH3)(cod)I + CH4 (cod is 1,5-cyclooctadiene, C8H12)", "ωB97M-V": 26.2, "PW6B95-D3(BJ)": 18.6, "PBE0-D3(BJ)": 6.8, "r²SCAN-D4": 7.7}, {"member": "Pt(CH3)2(cod) + HN(CH3)2 → Pt(N(CH3)2)(CH3)(cod) + CH4 (cod is 1,5-cyclooctadiene, C8H12)", "ωB97M-V": 154.5, "PW6B95-D3(BJ)": 153.8, "PBE0-D3(BJ)": 142.8, "r²SCAN-D4": 136.8}, {"member": "Pt(CH3)2(cod) + N2H4 → Pt(NH2NH)(CH3)(cod) + CH4 (cod is 1,5-cyclooctadiene, C8H12)", "ωB97M-V": 147.4, "PW6B95-D3(BJ)": 149.1, "PBE0-D3(BJ)": 134.5, "r²SCAN-D4": 128.3}, {"member": "Pt(CH3)2(cod) + PH3 → Pt(CH3)(PH2)(cod) + CH4 (cod is 1,5-cyclooctadiene, C8H12)", "ωB97M-V": 101.1, "PW6B95-D3(BJ)": 106.2, "PBE0-D3(BJ)": 90.6, "r²SCAN-D4": 93.1}, {"member": "Pt(CH3)2(cod) + Si2Cl6 → Pt(SiCl3)(CH3)(cod) + SiCl3CH3 (cod is 1,5-cyclooctadiene, C8H12)", "note": "Its own record has doubts.", "ωB97M-V": 120.6, "PW6B95-D3(BJ)": 103.1, "PBE0-D3(BJ)": 117.1, "r²SCAN-D4": 127.9}, {"member": "Pt(CH3)2(cod) + Si2H6 → Pt(SiH3)(CH3)(cod) + SiH3CH3 (cod is 1,5-cyclooctadiene, C8H12)", "note": "Its own record has doubts.", "ωB97M-V": 67.8, "PW6B95-D3(BJ)": 61.4, "PBE0-D3(BJ)": 66.3, "r²SCAN-D4": 74.1}, {"member": "Pt(CH3)2(cod) + Si2H6 → PtH(CH3)(cod) + CH3SiH2SiH3 (cod is 1,5-cyclooctadiene, C8H12)", "note": "Its own record has doubts.", "ωB97M-V": 51.4, "PW6B95-D3(BJ)": 51.8, "PBE0-D3(BJ)": 49.0, "r²SCAN-D4": 57.3}, {"member": "Pt(CH3)2(cod) + SiCl4 → Pt(CH3)(cod)Cl + SiCl3CH3 (cod is 1,5-cyclooctadiene, C8H12)", "note": "Its own record has doubts.", "ωB97M-V": 120.4, "PW6B95-D3(BJ)": 115.0, "PBE0-D3(BJ)": 115.2, "r²SCAN-D4": 126.4}, {"member": "Pt(CH3)2(cod) + SiH(CH3)3 → PtH(CH3)(cod) + Si(CH3)4 (cod is 1,5-cyclooctadiene, C8H12)", "note": "Its own record has doubts.", "ωB97M-V": 74.1, "PW6B95-D3(BJ)": 76.1, "PBE0-D3(BJ)": 78.9, "r²SCAN-D4": 86.7}, {"member": "Pt(CH3)2(cod) + SiH2Cl2 → Pt(CH3)(cod)Cl + SiH2ClCH3 (cod is 1,5-cyclooctadiene, C8H12)", "note": "Its own record has doubts.", "ωB97M-V": 110.5, "PW6B95-D3(BJ)": 102.0, "PBE0-D3(BJ)": 106.6, "r²SCAN-D4": 117.6}, {"member": "Pt(CH3)2(cod) + SiH2Cl2 → Pt(SiHCl2)(CH3)(cod) + CH4 (cod is 1,5-cyclooctadiene, C8H12)", "ωB97M-V": 44.2, "PW6B95-D3(BJ)": 46.6, "PBE0-D3(BJ)": 37.2, "r²SCAN-D4": 45.7}, {"member": "Pt(CH3)2(cod) + SiH2Cl2 → PtH(CH3)(cod) + SiHCl2CH3 (cod is 1,5-cyclooctadiene, C8H12)", "note": "Its own record has doubts.", "ωB97M-V": 45.4, "PW6B95-D3(BJ)": 46.8, "PBE0-D3(BJ)": 42.4, "r²SCAN-D4": 48.7}, {"member": "Pt(CH3)2(cod) + SiH2I2 → Pt(CH3)(cod)I + SiH2ICH3 (cod is 1,5-cyclooctadiene, C8H12)", "note": "Its own record has doubts.", "ωB97M-V": 86.1, "PW6B95-D3(BJ)": 69.2, "PBE0-D3(BJ)": 76.7, "r²SCAN-D4": 86.2}, {"member": "Pt(CH3)2(cod) + SiH3N(CH3)2 → Pt(N(CH3)2)(CH3)(cod) + SiH3CH3 (cod is 1,5-cyclooctadiene, C8H12)", "ωB97M-V": 146.4, "PW6B95-D3(BJ)": 144.0, "PBE0-D3(BJ)": 144.3, "r²SCAN-D4": 148.6}, {"member": "Pt(CH3)2(cod) + SiH4 → Pt(SiH3)(CH3)(cod) + CH4 (cod is 1,5-cyclooctadiene, C8H12)", "ωB97M-V": 69.9, "PW6B95-D3(BJ)": 78.9, "PBE0-D3(BJ)": 62.1, "r²SCAN-D4": 68.5}, {"member": "Pt(CH3)2(cod) + SiHCl3 → Pt(SiCl3)(CH3)(cod) + CH4 (cod is 1,5-cyclooctadiene, C8H12)", "ωB97M-V": 54.8, "PW6B95-D3(BJ)": 55.7, "PBE0-D3(BJ)": 48.6, "r²SCAN-D4": 57.3}, {"member": "Pt(CH3)2(cod) + TiCl4 → Pt(CH3)(cod)Cl + Ti(CH3)Cl3 (cod is 1,5-cyclooctadiene, C8H12)", "ωB97M-V": 58.5, "PW6B95-D3(BJ)": 47.4, "PBE0-D3(BJ)": 55.2, "r²SCAN-D4": 70.3}], "agreement": {"margin": 4.0, "all methods": {"on_each_member's_sign": {"agree": 33, "disagree": 0, "too_close_to_tell": 1}, "on_each_pair's_order": {"agree": 493, "disagree": 35, "too_close_to_tell": 33}}, "PBE0-D3(BJ) against ωB97M-V": {"on_each_member's_sign": {"agree": 33, "disagree": 0, "too_close_to_tell": 1}, "on_each_pair's_order": {"agree": 531, "disagree": 1, "too_close_to_tell": 29}, "mean_difference": -6.88, "mean_absolute_difference_as_percent_of_the_mean_size": 8.6, "mean_absolute_difference_in_changes_between_members_as_percent_of_their_mean_size": 8.8}, "r²SCAN-D4 against ωB97M-V": {"on_each_member's_sign": {"agree": 33, "disagree": 0, "too_close_to_tell": 1}, "on_each_pair's_order": {"agree": 507, "disagree": 16, "too_close_to_tell": 38}, "mean_difference": -4.28, "mean_absolute_difference_as_percent_of_the_mean_size": 12.6, "mean_absolute_difference_in_changes_between_members_as_percent_of_their_mean_size": 19.7}, "PW6B95-D3(BJ) against ωB97M-V": {"on_each_member's_sign": {"agree": 32, "disagree": 0, "too_close_to_tell": 1}, "on_each_pair's_order": {"agree": 486, "disagree": 9, "too_close_to_tell": 33}, "mean_difference": -2.12, "mean_absolute_difference_as_percent_of_the_mean_size": 5.1, "mean_absolute_difference_in_changes_between_members_as_percent_of_their_mean_size": 9.4}}}]}